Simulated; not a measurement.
{"material": "Imma Zn₂SnO₄(101) [spinel (111)] on I4₁/amd YVO₄(110)", "family": "junctions of semiconductors and insulators", "design": {"substrate": "YVO4", "film": "Zn2SnO4", "fit": 1}, "method": "One abrupt interface between two stoichiometric slabs in vacuum, at 0 K, with the film strained to the substrate. Indices are on the axes of each space group's standard setting. Each crystal was relaxed beforehand in r²SCAN+rVV10 in VASP. The learned potential PET-MAD ranked its faces and endings, and with D3 chose the arrangement, and but for magnetic metals and some other magnets set the film's thinning and inner displacements and each slab's far face, which DFT holds as they are. r²SCAN+rVV10 in our DFT code (PAW, 480 eV, dipole correction) relaxed up to 6 Å on each side of the interface, and the same atoms of each slab alone, for up to three pairs of endings. The values are those of the pair with the highest work of separation less the cost of its two cuts, which is the potential's less what the bare slabs gain in DFT. Band edges are those of the unstrained bulk crystals in HSE06, plus any spin–orbit shift from r²SCAN in VASP, lined up by the atoms' potentials in each slab's middle, and followed to the interface along any field there.", "check_against_measurements": {"summary": "The valence offsets were compared with published measurements on 103 pairs, whatever face was measured, and the conduction offsets on 40, many of them derived from measured gaps. They were 0.91 and 0.93 eV off (root mean square). Half of the valence offsets were within 0.38 eV, but 19 missed by over 1 eV, and the worst by 3.9 eV. Sorted afterwards, those with a face that is said to be made neutral by a partly filled plane, or with a warning of a field, did no better than predicting no change, and those with a gap of over 6 eV were about 1.2 eV off. The work and the dipole are unchecked. About a fifth of the library was added after this comparison: most of its magnets, ordered alloys and semimetals, every crystal of over 24 atoms, and those with Pr, Nd or a noble gas.", "properties": {"valence offset": {"bar": "missed, with a mean error in a change of 0.92 eV, against a bar of 0.35 and 1.76 for predicting no change", "least_change_taken_as_resolved": "0.95 eV"}, "conduction offset": {"bar": "missed, with a mean error in a change of 0.70 eV, against a bar of 0.35 and 1.42 for predicting no change", "least_change_taken_as_resolved": "0.95 eV"}}}, "known_limit": "Our DFT code often warns that a k-mesh, which is shifted off Γ, lacks the crystal's symmetry. For 107 bulk crystals with that warning, the HSE06 gaps were within 0.1 eV of VASP's. Its effect on the slabs is untested.", "warnings": ["Zn₂SnO₄ is a small ordered cell, which stands for a crystal whose mixed atoms are usually disordered. Its gap and band edges may differ from a random one's by a few tenths of an eV.", "Nothing tests how far the two crystals would react in time, or whether this interface could be grown. Other faces, endings or oxygen contents can give very different values."], "caution": "Some of these results are doubtful; see the notes after them.", "substrate": {"formula": "YVO4", "space_group": "I4_1/amd", "lattice_lengths_A": [7.104, 7.104, 6.284], "face": "(110)", "cells_in_the_ending": 1, "outer_planes_before_relaxing": "O₂, YV at 0.9 Å, O₂ at 1.9 Å, O₂ at 2.5 Å", "on_the_relaxed_bare_face": "each element's outermost atom lies at a depth of 0.0 Å for O, 0.9 Å for V and 1.1 Å for Y", "hse06_gap_eV": 4.45, "r2scan_rvv10_gap_without_spin_orbit_coupling_eV": 3.3, "spin_orbit_coupling_included": true, "bare_ionisation_energy_eV": 8.8, "bare_electron_affinity_eV": 4.35}, "film": {"formula": "Zn2SnO4", "space_group": "Imma", "lattice_lengths_A": [5.984, 6.236, 8.66], "face": "(101)", "cells_in_the_ending": 2, "outer_planes_before_relaxing": "Zn, Zn₂ at 0.7 Å, O₈ at 1.3 Å, Zn₂Sn₄ at 2.5 Å", "on_the_relaxed_bare_face": "each element's outermost atom lies at a depth of 0.0 Å for Zn, 0.3 Å for O and 1.8 Å for Sn", "note": "The lattice lengths are the unstrained crystal's, and the bare levels the strained film's.", "hse06_gap_eV": 2.82, "r2scan_rvv10_gap_without_spin_orbit_coupling_eV": 1.53, "spin_orbit_coupling_included": true, "bare_ionisation_energy_eV": 6.78, "bare_electron_affinity_eV": 3.97}, "fit": "2 cells of Zn₂SnO₄(101) on 2 of YVO₄(110), with [1-1-1] along [1-1-1], in 63.1 Å² and 236 atoms; the film is strained by +0.8% and −4.6% in the plane and +1.6% along its normal", "values": {"valence_offset_eV": 2.32, "conduction_offset_eV": 0.68, "work_of_separation_J_per_m2": 0.77, "shortest_distance_across_A": 1.89, "interface_dipole_eV": 0.3, "alignment": "staggered (type II), with the lower conduction edge in YVO₄ and the higher valence edge in Zn₂SnO₄"}, "standard_errors": {}, "definitions": {"valence_offset_eV": "The film's valence edge less the substrate's.", "conduction_offset_eV": "The film's conduction edge less the substrate's.", "work_of_separation_J_per_m2": "The energy to part the interface into two relaxed slabs, with the film still strained.", "shortest_distance_across_A": "The shortest distance between an atom of the substrate and one of the film.", "interface_dipole_eV": "How far joining raises the film's levels against the substrate's, from where a common vacuum level puts them."}, "search": ["the learned potential PET-MAD, with D3's dispersion, relaxed 32 placings, and has a work of separation of 0.83 J/m² for this one", "YVO₄ ends, before relaxing and in one cell of its face, in O₂, YV at 0.9 Å, O₂ at 1.9 Å, O₂ at 2.5 Å", "Zn₂SnO₄(101) is made neutral by a partly filled outer plane, and ends, before relaxing and in 2 cells of its face, in Zn, Zn₂ at 0.7 Å, O₈ at 1.3 Å, Zn₂Sn₄ at 2.5 Å", "Zn₂SnO₄'s indices are on its ordered cell's axes, and its (101) is the (111) face of its parent spinel"], "other_endings": [], "bonding": "shortest distance across 1.89 Å (Zn–O, the film's atom first); contacts within 1.17 times their covalent radii and 0.7 Å of both atoms' shortest: Zn–O 4.8 per nm² at 1.89–2.07 Å, O–Y 3.2 per nm² at 2.63–2.84 Å", "structure": {"cell_A": [[5.925, 0.0, 0.0], [0.74, 10.655, 0.0], [0.0, 0.0, 57.6]], "symbols": "O O Y V O O O O Y V O O O O Y V O O O O Y V O O O O Y V O O O O Y V O O O O Y V O O O O Y V O O O O Y V O O O O Y V O O O O Y V O O O O Y V O O O O Y V O O O O Y V O O O O Y V O O O O Y V O O Zn Zn Zn O O O O O O O O Zn Sn Sn Zn Sn Sn O O O O O O O O Zn Zn Zn Zn Zn Zn O O O O O O O O Zn Sn Sn Zn Sn Sn O O O O O O O O Zn Zn Zn Zn Zn Zn O O O O O O O O Zn Sn Sn Zn Sn Sn O O O O O O O O Zn Zn Zn Zn Zn Zn O O O O O O O O Zn Sn Sn Zn Sn Sn O O O O O O O O Zn Zn Zn Zn Zn Zn O O O O O O O O Zn Sn Sn Zn Sn Sn O O O O O O O O Zn Zn Zn", "substrate_atoms": 96, "positions_from_the_learned_potential_A": [[4.62, 1.21, 6.52], [4.65, 4.11, 6.51], [2.96, 0.0, 7.61], [4.63, 2.66, 7.38], [3.19, 2.3, 8.33], [6.05, 3.03, 8.34], [1.38, 0.42, 9.1], [1.95, 4.91, 9.11], [1.67, 2.66, 9.97], [5.92, 0.0, 10.02], [5.73, 1.41, 10.94], [3.53, 3.91, 10.93], [0.57, 3.91, 11.59], [2.76, 1.41, 11.59], [4.63, 2.66, 12.52], [2.96, 0.0, 12.52], [4.93, 4.89, 13.45], [4.33, 0.44, 13.45], [3.03, 3.1, 14.1], [0.3, 2.23, 14.1], [0.0, 0.0, 15.03], [1.67, 2.66, 15.03], [1.46, 4.08, 15.96], [1.87, 1.24, 15.96], [4.84, 1.24, 16.61], [4.42, 4.08, 16.61], [2.96, 0.0, 17.54], [4.63, 2.66, 17.54], [3.26, 2.23, 18.47], [6.0, 3.1, 18.47], [1.37, 0.44, 19.13], [1.96, 4.89, 19.13], [1.67, 2.66, 20.05], [0.0, 0.0, 20.05], [5.73, 1.42, 20.99], [3.53, 3.9, 20.98], [0.58, 3.92, 21.72], [2.77, 1.4, 21.68], [4.62, 2.67, 22.52], [3.72, 10.64, 22.61], [4.91, 4.92, 23.58], [4.33, 0.42, 23.56], [3.04, 3.2, 24.06], [0.18, 2.16, 24.16], [0.78, 10.57, 25.08], [1.64, 2.69, 24.88], [1.44, 4.05, 25.86], [1.98, 1.24, 25.73], [2.02, 6.54, 6.52], [2.06, 9.44, 6.51], [6.29, 5.33, 7.61], [2.04, 7.99, 7.38], [0.6, 7.62, 8.33], [3.46, 8.36, 8.34], [4.71, 5.75, 9.1], [5.28, 10.24, 9.11], [5.0, 7.99, 9.97], [3.33, 5.33, 10.02], [3.14, 6.74, 10.94], [0.94, 9.24, 10.93], [3.9, 9.24, 11.59], [6.1, 6.74, 11.59], [2.04, 7.99, 12.52], [6.29, 5.33, 12.52], [2.33, 10.22, 13.45], [1.74, 5.76, 13.45], [6.37, 8.43, 14.1], [3.63, 7.56, 14.1], [3.33, 5.33, 15.03], [5.0, 7.99, 15.03], [4.79, 9.41, 15.96], [5.21, 6.57, 15.96], [2.24, 6.57, 16.61], [1.83, 9.41, 16.61], [0.37, 5.33, 17.54], [2.04, 7.99, 17.54], [0.67, 7.56, 18.47], [3.4, 8.43, 18.47], [4.7, 5.76, 19.13], [5.3, 10.22, 19.13], [5.0, 7.99, 20.05], [3.33, 5.33, 20.05], [3.13, 6.74, 20.99], [0.94, 9.24, 20.98], [3.94, 9.23, 21.69], [6.07, 6.75, 21.7], [2.03, 7.98, 22.56], [6.28, 5.34, 22.64], [2.33, 10.21, 23.51], [1.72, 5.77, 23.57], [6.45, 8.45, 24.2], [3.56, 7.54, 24.18], [3.31, 5.42, 25.18], [5.0, 7.98, 25.03], [4.82, 9.46, 25.9], [5.14, 6.58, 25.9], [2.53, 9.89, 51.09], [0.58, 7.13, 50.68], [3.42, 2.1, 50.7], [0.43, 5.36, 50.43], [2.18, 8.14, 50.56], [3.31, 0.22, 50.67], [5.0, 2.91, 50.47], [4.99, 8.24, 50.48], [1.8, 2.86, 50.31], [3.37, 5.54, 50.38], [0.33, 0.07, 50.19], [2.2, 9.92, 48.5], [5.25, 9.93, 49.36], [3.56, 7.24, 49.36], [4.86, 4.59, 49.37], [1.9, 4.64, 49.3], [0.3, 1.98, 49.25], [3.76, 9.0, 48.14], [0.44, 3.71, 48.08], [2.07, 6.43, 48.11], [4.63, 1.02, 48.15], [6.51, 9.15, 47.96], [4.86, 6.37, 48.05], [3.34, 3.88, 48.05], [1.53, 1.06, 47.9], [6.4, 7.27, 47.37], [3.12, 2.1, 47.39], [5.83, 0.32, 46.69], [3.44, 5.54, 46.8], [3.78, 9.03, 46.07], [0.45, 3.7, 46.07], [3.55, 7.19, 45.43], [5.33, 10.04, 45.43], [0.22, 1.86, 45.43], [2.0, 4.71, 45.43], [2.21, 10.01, 45.38], [4.8, 4.68, 45.38], [0.54, 7.35, 45.39], [3.14, 2.02, 45.39], [4.62, 1.09, 44.23], [1.66, 1.09, 44.23], [0.73, 9.08, 44.23], [2.03, 6.42, 44.23], [4.99, 6.42, 44.23], [3.32, 3.75, 44.23], [0.18, 0.16, 43.07], [3.51, 5.49, 43.07], [5.18, 8.15, 43.08], [1.85, 2.82, 43.08], [3.1, 0.32, 43.03], [2.05, 8.12, 43.03], [0.5, 5.65, 43.03], [4.64, 2.8, 43.03], [3.6, 9.14, 42.39], [0.27, 3.81, 42.39], [3.24, 1.95, 41.73], [0.65, 7.28, 41.73], [0.29, 0.09, 41.07], [3.62, 5.42, 41.07], [0.8, 8.91, 40.42], [1.84, 1.11, 40.42], [3.39, 3.58, 40.42], [5.17, 6.44, 40.42], [4.64, 1.08, 40.38], [2.05, 6.4, 40.38], [3.72, 9.07, 40.39], [0.38, 3.74, 40.39], [1.87, 2.81, 39.22], [4.83, 2.81, 39.23], [3.16, 0.15, 39.23], [5.2, 8.14, 39.22], [2.24, 8.14, 39.23], [0.57, 5.48, 39.23], [3.35, 1.88, 38.07], [0.76, 7.21, 38.07], [2.43, 9.87, 38.08], [5.02, 4.55, 38.08], [0.34, 2.04, 38.03], [5.22, 9.84, 38.03], [3.68, 7.37, 38.03], [1.89, 4.52, 38.03], [0.11, 0.21, 37.39], [3.44, 5.53, 37.39], [0.49, 3.68, 36.72], [3.82, 9.0, 36.72], [3.46, 1.81, 36.06], [0.87, 7.14, 36.06], [3.97, 10.63, 35.42], [5.01, 2.83, 35.42], [0.64, 5.3, 35.42], [2.42, 8.16, 35.42], [1.88, 2.8, 35.38], [5.22, 8.13, 35.38], [0.22, 0.14, 35.38], [3.55, 5.46, 35.38], [5.04, 4.54, 34.22], [2.08, 4.53, 34.22], [0.41, 1.87, 34.22], [2.45, 9.86, 34.22], [5.41, 9.86, 34.22], [3.74, 7.2, 34.22], [0.6, 3.61, 33.06], [3.93, 8.93, 33.06], [4.86, 0.94, 33.07], [2.26, 6.27, 33.07], [3.52, 3.77, 33.02], [1.73, 0.91, 33.02], [0.92, 9.09, 33.02], [5.06, 6.24, 33.02], [3.28, 1.94, 32.38], [0.69, 7.25, 32.31], [3.62, 5.44, 31.69], [0.31, 0.03, 31.74], [0.64, 3.64, 31.07], [4.01, 8.85, 31.03], [0.36, 1.77, 30.48], [2.2, 4.61, 30.46], [3.73, 7.03, 30.4], [5.57, 9.9, 30.49], [4.99, 4.54, 30.32], [2.42, 9.87, 30.39], [3.33, 1.93, 30.38], [0.76, 7.23, 30.35], [2.23, 6.37, 29.06], [5.18, 6.32, 29.14], [3.48, 3.69, 29.22], [4.8, 0.93, 29.37], [1.78, 0.97, 29.31], [0.93, 8.96, 29.16], [3.67, 5.34, 27.99], [0.33, 0.11, 28.1], [2.0, 2.68, 28.16], [5.29, 8.1, 28.24], [0.72, 5.5, 28.13], [4.75, 2.71, 27.8], [3.3, 0.24, 28.18], [2.24, 8.08, 27.91], [0.43, 3.75, 27.62], [3.79, 9.07, 27.64], [3.38, 1.71, 26.94]], "relaxed_positions_A": [[4.62, 1.21, 6.52], [4.65, 4.11, 6.51], [2.96, 0.0, 7.61], [4.63, 2.66, 7.38], [3.19, 2.3, 8.33], [6.05, 3.03, 8.34], [1.38, 0.42, 9.1], [1.95, 4.91, 9.11], [1.67, 2.66, 9.97], [5.92, 0.0, 10.02], [5.73, 1.41, 10.94], [3.53, 3.91, 10.93], [0.57, 3.91, 11.59], [2.76, 1.41, 11.59], [4.63, 2.66, 12.52], [2.96, 0.0, 12.52], [4.93, 4.89, 13.45], [4.33, 0.44, 13.45], [3.03, 3.1, 14.1], [0.3, 2.23, 14.1], [0.0, 0.0, 15.03], [1.67, 2.66, 15.03], [1.46, 4.08, 15.96], [1.87, 1.24, 15.96], [4.84, 1.24, 16.61], [4.42, 4.08, 16.61], [2.96, 0.0, 17.54], [4.63, 2.66, 17.54], [3.26, 2.23, 18.47], [6.0, 3.1, 18.47], [1.37, 0.44, 19.13], [1.96, 4.89, 19.13], [1.67, 2.66, 20.05], [0.0, 0.0, 20.05], [5.73, 1.42, 20.98], [3.54, 3.9, 20.96], [0.58, 3.91, 21.72], [2.78, 1.39, 21.64], [4.63, 2.67, 22.52], [3.72, 10.64, 22.59], [4.92, 4.93, 23.59], [4.34, 0.41, 23.54], [3.0, 3.21, 23.96], [0.12, 2.18, 24.2], [0.81, 10.59, 25.13], [1.63, 2.71, 24.83], [1.48, 4.05, 25.84], [2.01, 1.24, 25.65], [2.02, 6.54, 6.52], [2.06, 9.44, 6.51], [6.29, 5.33, 7.61], [2.04, 7.99, 7.38], [0.6, 7.62, 8.33], [3.46, 8.36, 8.34], [4.71, 5.75, 9.1], [5.28, 10.24, 9.11], [5.0, 7.99, 9.97], [3.33, 5.33, 10.02], [3.14, 6.74, 10.94], [0.94, 9.24, 10.93], [3.9, 9.24, 11.59], [6.1, 6.74, 11.59], [2.04, 7.99, 12.52], [6.29, 5.33, 12.52], [2.33, 10.22, 13.45], [1.74, 5.76, 13.45], [6.37, 8.43, 14.1], [3.63, 7.56, 14.1], [3.33, 5.33, 15.03], [5.0, 7.99, 15.03], [4.79, 9.41, 15.96], [5.21, 6.57, 15.96], [2.24, 6.57, 16.61], [1.83, 9.41, 16.61], [0.37, 5.33, 17.54], [2.04, 7.99, 17.54], [0.67, 7.56, 18.47], [3.4, 8.43, 18.47], [4.7, 5.76, 19.13], [5.3, 10.22, 19.13], [5.0, 7.99, 20.05], [3.33, 5.33, 20.05], [3.12, 6.74, 20.98], [0.95, 9.24, 20.97], [3.94, 9.23, 21.67], [6.07, 6.75, 21.69], [2.04, 7.99, 22.56], [6.28, 5.34, 22.65], [2.32, 10.23, 23.49], [1.71, 5.78, 23.58], [6.47, 8.47, 24.18], [3.55, 7.56, 24.18], [3.32, 5.46, 25.25], [5.01, 8.0, 25.0], [4.82, 9.48, 25.86], [5.15, 6.61, 25.88], [2.52, 9.88, 50.99], [0.57, 7.12, 50.58], [3.4, 2.09, 50.61], [0.42, 5.35, 50.33], [2.17, 8.13, 50.47], [3.29, 0.21, 50.57], [4.99, 2.9, 50.38], [4.98, 8.23, 50.38], [1.79, 2.85, 50.21], [3.36, 5.53, 50.28], [0.31, 0.06, 50.09], [2.19, 9.91, 48.41], [5.24, 9.92, 49.26], [3.55, 7.23, 49.26], [4.85, 4.58, 49.28], [1.89, 4.63, 49.2], [0.29, 1.97, 49.16], [3.75, 8.99, 48.05], [0.42, 3.7, 47.98], [2.05, 6.42, 48.02], [4.62, 1.01, 48.06], [6.49, 9.14, 47.86], [4.84, 6.36, 47.96], [3.33, 3.87, 47.95], [1.52, 1.05, 47.8], [6.39, 7.26, 47.28], [3.1, 2.09, 47.29], [5.81, 0.31, 46.59], [3.42, 5.53, 46.7], [3.77, 9.02, 45.97], [0.44, 3.69, 45.97], [3.53, 7.18, 45.33], [5.32, 10.03, 45.33], [0.2, 1.85, 45.33], [1.99, 4.7, 45.33], [2.19, 10.0, 45.29], [4.78, 4.67, 45.29], [0.53, 7.34, 45.29], [3.12, 2.01, 45.29], [4.61, 1.08, 44.13], [1.64, 1.08, 44.13], [0.72, 9.07, 44.13], [2.01, 6.41, 44.13], [4.98, 6.41, 44.13], [3.31, 3.74, 44.13], [0.16, 0.15, 42.97], [3.5, 5.48, 42.97], [5.16, 8.14, 42.98], [1.83, 2.82, 42.98], [3.08, 0.31, 42.93], [2.04, 8.11, 42.93], [0.49, 5.64, 42.93], [4.63, 2.79, 42.93], [3.59, 9.13, 42.29], [0.25, 3.8, 42.29], [3.23, 1.94, 41.63], [0.63, 7.27, 41.63], [0.28, 0.08, 40.97], [3.61, 5.41, 40.97], [0.78, 8.9, 40.33], [1.83, 1.1, 40.33], [3.37, 3.57, 40.33], [5.16, 6.43, 40.33], [4.62, 1.07, 40.28], [2.03, 6.4, 40.28], [3.7, 9.06, 40.29], [0.37, 3.73, 40.29], [1.85, 2.8, 39.13], [4.82, 2.8, 39.13], [3.15, 0.14, 39.13], [5.18, 8.13, 39.13], [2.22, 8.13, 39.13], [0.56, 5.47, 39.13], [3.34, 1.87, 37.97], [0.74, 7.2, 37.97], [2.41, 9.86, 37.98], [5.0, 4.54, 37.98], [0.33, 2.03, 37.93], [5.21, 9.84, 37.93], [3.66, 7.36, 37.93], [1.88, 4.51, 37.93], [0.09, 0.2, 37.29], [3.43, 5.52, 37.29], [0.47, 3.67, 36.63], [3.81, 8.99, 36.63], [3.45, 1.8, 35.97], [0.86, 7.13, 35.97], [3.95, 10.62, 35.32], [5.0, 2.82, 35.32], [0.62, 5.29, 35.32], [2.41, 8.15, 35.32], [1.87, 2.79, 35.28], [5.2, 8.12, 35.28], [0.21, 0.13, 35.29], [3.54, 5.45, 35.29], [5.02, 4.53, 34.12], [2.06, 4.52, 34.13], [0.4, 1.86, 34.13], [2.43, 9.85, 34.12], [5.39, 9.85, 34.13], [3.73, 7.19, 34.13], [0.58, 3.6, 32.97], [3.92, 8.92, 32.97], [4.84, 0.93, 32.98], [2.25, 6.26, 32.98], [3.5, 3.76, 32.93], [1.72, 0.9, 32.93], [0.91, 9.08, 32.93], [5.05, 6.23, 32.93], [3.27, 1.93, 32.3], [0.68, 7.24, 32.23], [3.61, 5.43, 31.61], [0.3, 0.02, 31.66], [0.63, 3.63, 30.99], [3.99, 8.85, 30.96], [0.35, 1.77, 30.38], [2.19, 4.6, 30.35], [3.72, 7.02, 30.29], [5.56, 9.89, 30.38], [4.98, 4.53, 30.21], [2.41, 9.86, 30.27], [3.31, 1.93, 30.3], [0.75, 7.22, 30.26], [2.2, 6.35, 29.0], [5.16, 6.32, 29.04], [3.47, 3.68, 29.12], [4.78, 0.92, 29.3], [1.77, 0.97, 29.22], [0.91, 8.95, 29.06], [3.65, 5.32, 27.85], [0.32, 0.09, 27.95], [1.99, 2.67, 28.08], [5.28, 8.1, 28.14], [0.71, 5.51, 28.03], [4.74, 2.7, 27.72], [3.29, 0.25, 28.1], [2.22, 8.06, 27.81], [0.43, 3.74, 27.57], [3.76, 9.08, 27.59], [3.38, 1.71, 26.86]], "largest_force_eV_per_A": 0.055}, "notes_on_the_results": {"warnings": ["Zn₂SnO₄'s bare levels, and so the dipole, are those of its partly filled plane, and may be far from a real surface's. So may the line-up, where the crystals hardly bond.", "Alone, the slab of Zn₂SnO₄ has rearranged, moving an atom of Zn by 1.4 Å. Its bare levels are that slab's, and the work is measured against it."]}, "run_times": ["structure search with the learned potential PET-MAD and D3 (236 atoms): 614 s on 16 vCPUs (Intel Xeon).", "r²SCAN+rVV10 potentials and edges of a bulk crystal in our DFT code, 2 runs (12 to 14 atoms): 9 to 10 s each on 16 vCPUs (AMD EPYC).", "HSE06 band edges of a bulk crystal in our DFT code, 2 runs (12 to 14 atoms): 15 to 21 s each on 16 vCPUs (AMD EPYC, Intel Xeon).", "r²SCAN+rVV10 relaxation of a slab in our DFT code, 3 runs (96 to 236 atoms): 196 to 1,711 s each on 16 vCPUs (Intel Xeon).", "r²SCAN+rVV10 single point of a slab in our DFT code, 3 runs (96 to 236 atoms): 26 to 611 s each on 16 vCPUs (AMD EPYC, Intel Xeon)."]}